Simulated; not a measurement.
{"material": "P4/mmm CoPt(001) on Pnna GeAsSe(001)", "family": "metals on semiconductors and insulators", "design": {"substrate": "GeAsSe", "film": "CoPt", "fit": 1}, "method": "One abrupt interface between two stoichiometric slabs in vacuum, at 0 K, with the film strained to the substrate. Indices are on the axes of each space group's standard setting. Each crystal was relaxed beforehand in r²SCAN+rVV10 in VASP. The learned potential PET-MAD ranked its faces and endings, and with D3 chose the arrangement, and but for magnetic metals and some other magnets set the film's thinning and inner displacements and each slab's far face, which DFT holds as they are. r²SCAN+rVV10 in our DFT code (PAW, 480 eV, dipole correction) relaxed up to 6 Å on each side of the interface, and the same atoms of each slab alone, for up to three pairs of endings. The values are those of the pair with the highest work of separation less the cost of its two cuts, which is the potential's less what the bare slabs gain in DFT. Band edges are those of the unstrained bulk crystals in HSE06, plus any spin–orbit shift from r²SCAN in VASP, lined up by the atoms' potentials in each slab's middle, and followed to the interface along any field there.", "check_against_measurements": {"summary": "The barriers were compared with published measurements on 249 pairs, whatever face was measured and with a pair's two barriers related by its measured gap, and were 0.45 eV off for electrons and 0.53 for holes (root mean square), with the largest misses on wide gaps. Their differences between two substrates under one metal beat predicting none, though for electrons only narrowly without the gaps of over 5 eV, but those between two metals on one substrate didn't: they were 0.44 eV off against 0.38, though 70% of those measured at 0.2 eV or more had the right sign. The works were compared with those of 62 pairs, mostly from liquid drops on ceramics or glass and then raised by 28% (the median by which the solid metals' calculated surface energies exceed their liquids' measured surface tensions), and were 0.76 J/m² too high on average, most of all on nitrides, SiC and diamond, and their differences were worse than predicting none (1.04 against 0.54 J/m²). The dipole is unchecked. Where two metals' barriers were calculated to differ by 0.65 eV or more, the measured difference was typically a third of that, so a ranking of metals is the calculation's, and may not hold in real contacts. The 25 electron barriers that were calculated at 0.6 eV or less, with 1.5 eV or more for holes, were 0.5 eV too low on average. About a fifth of the library was added after this comparison: most of its magnets, ordered alloys and semimetals, every crystal of over 24 atoms, and those with Pr, Nd or a noble gas. Eleven electron barriers with those metals, seven of them Cr's, were then 0.77 eV off, or 0.43 without Cr on BN, which was 2.2 eV too low. Three more were stopped unfinished.", "properties": {"electron barrier": {"bar": "missed, with an error in a change of substrate of 0.63 eV, against a bar of 0.40 and 1.31 for predicting no change", "least_change_taken_as_resolved": "0.65 eV"}, "hole barrier": {"bar": "missed, with an error in a change of substrate of 0.80 eV, against a bar of 0.40 and 1.71 for predicting no change", "least_change_taken_as_resolved": "0.8 eV"}}, "failed": {"a barrier's change between two metals on one substrate": "an error of 0.44 eV, against a bar of 0.40 and 0.38 for predicting no change", "work of separation": "an error in a change of 1.04 J/m², against a bar of 0.45 and 0.54 for predicting no change"}}, "known_limit": "Against measurements of liquid metals on crystals with a gap, this method's works of separation did worse than predicting no change. They are those of ideal, clean faces, and can be many times the measured ones, above all on diamond, SiC and nitrides.", "warnings": ["Nothing tests how far the two crystals would react in time, or whether this interface could be grown. Other faces, endings or oxygen contents can give very different values."], "caution": "Some of these results are doubtful; see the notes after them.", "substrate": {"formula": "GeAsSe", "space_group": "Pnna", "lattice_lengths_A": [5.091, 10.189, 11.843], "face": "(001)", "cells_in_the_ending": 1, "outer_planes_before_relaxing": "As₂Se₂, Ge₃ at 1.6 Å, Ge at 1.8 Å", "on_the_relaxed_bare_face": "each element's outermost atom lies at a depth of 0.0 Å for Se, 0.3 Å for As and 1.5 Å for Ge", "hse06_gap_eV": 2.28, "r2scan_rvv10_gap_without_spin_orbit_coupling_eV": 1.83, "spin_orbit_coupling_included": true, "bare_ionisation_energy_eV": 6.04, "bare_electron_affinity_eV": 3.76}, "film": {"formula": "CoPt", "space_group": "P4/mmm", "lattice_lengths_A": [2.672, 2.672, 3.711], "face": "(001)", "cells_in_the_ending": 1, "outer_planes_before_relaxing": "Co, Pt at 1.9 Å", "on_the_relaxed_bare_face": "each element's outermost atom lies at a depth of 0.0 Å for Co and 1.9 Å for Pt", "note": "The lattice lengths are the unstrained crystal's, and the bare levels the strained film's.", "bare_work_function_eV": 4.56}, "fit": "8 cells of CoPt(001) on 1 of GeAsSe(001), with [100] along [100], in 51.9 Å² and 112 atoms; the film is strained by −4.7% and −4.7% in the plane and +5.2% along its normal", "values": {"electron_barrier_eV": 1.3, "hole_barrier_eV": 0.97, "work_of_separation_J_per_m2": 2.14, "shortest_distance_across_A": 2.31, "interface_dipole_eV": -0.51}, "standard_errors": {}, "definitions": {"electron_barrier_eV": "The substrate's conduction edge less the Fermi level.", "hole_barrier_eV": "The Fermi level less the substrate's valence edge.", "work_of_separation_J_per_m2": "The energy to part the interface into two relaxed slabs, with the film still strained.", "shortest_distance_across_A": "The shortest distance between an atom of the substrate and one of the film.", "interface_dipole_eV": "How far joining raises the film's levels against the substrate's, from where a common vacuum level puts them."}, "search": ["the learned potential PET-MAD, with D3's dispersion, relaxed 32 placings of 2 pairs of endings, and has a work of separation of 3.18 J/m² for this one", "GeAsSe ends, before relaxing and in one cell of its face, in As₂Se₂, Ge₃ at 1.6 Å, Ge at 1.8 Å", "CoPt ends, before relaxing and in one cell of its face, in Co, Pt at 1.9 Å", "the potential has no spin, and was given Ni in place of Co", "in the search, ferromagnetic CoPt kept its bulk's structure throughout"], "other_endings": [], "bonding": "shortest distance across 2.31 Å (Co–As, the film's atom first); contacts within 1.17 times their covalent radii and 0.7 Å of both atoms' shortest: Co–As 15.4 per nm² at 2.31–2.42 Å, Co–Se 15.4 per nm² at 2.39–2.42 Å", "structure": {"cell_A": [[5.091, 0.0, 0.0], [0.0, 10.189, 0.0], [0.0, 0.0, 50.4]], "symbols": "Se Se As As Ge Ge Ge Ge As As Se Se Se Se As As Ge Ge Ge Ge As As Se Se Se Se As As Ge Ge Ge Ge As As Se Se Se Se As As Ge Ge Ge Ge As As Se Se Pt Co Pt Co Pt Co Pt Co Pt Co Pt Co Pt Co Pt Co Pt Co Pt Co Pt Co Pt Co Pt Co Pt Co Pt Co Pt Co Pt Co Pt Co Pt Co Pt Co Pt Co Pt Co Pt Co Pt Co Pt Co Pt Co Pt Co Pt Co Pt Co Pt Co Pt Co Pt Co", "substrate_atoms": 48, "positions_from_the_learned_potential_A": [[4.74, 1.58, 6.84], [2.9, 8.61, 6.84], [0.4, 5.96, 7.12], [2.15, 4.23, 7.12], [3.82, 10.19, 8.32], [1.52, 7.64, 8.52], [1.03, 2.56, 8.52], [3.82, 5.1, 8.72], [0.41, 9.31, 9.92], [2.15, 0.88, 9.92], [4.72, 3.49, 10.2], [2.92, 6.7, 10.2], [0.36, 6.69, 12.82], [2.18, 3.5, 12.82], [4.69, 0.87, 13.05], [2.95, 9.32, 13.05], [1.27, 5.09, 14.3], [3.6, 2.55, 14.48], [4.04, 7.64, 14.48], [1.27, 0.0, 14.66], [4.69, 4.22, 15.91], [2.95, 5.97, 15.91], [0.36, 8.6, 16.14], [2.18, 1.59, 16.14], [4.73, 1.59, 18.74], [2.91, 8.6, 18.74], [0.4, 5.97, 18.98], [2.15, 4.22, 18.98], [3.82, 0.0, 20.23], [1.5, 7.64, 20.4], [1.05, 2.55, 20.4], [3.82, 5.09, 20.58], [0.4, 9.32, 21.83], [2.15, 0.87, 21.83], [4.73, 3.5, 22.06], [2.91, 6.69, 22.06], [0.29, 6.65, 25.07], [2.48, 3.98, 24.84], [4.54, 0.81, 24.68], [2.85, 9.17, 24.71], [0.4, 4.43, 26.04], [3.08, 2.12, 26.13], [3.18, 7.05, 25.99], [1.37, 0.35, 26.05], [3.69, 2.45, 28.51], [1.17, 4.97, 28.48], [3.71, 7.51, 28.49], [1.15, 10.06, 28.49], [3.7, 2.42, 43.56], [2.43, 3.7, 41.61], [3.7, 2.42, 39.66], [2.43, 3.7, 37.71], [3.7, 2.42, 35.75], [2.43, 3.7, 33.8], [3.7, 2.42, 31.85], [2.43, 3.7, 29.9], [3.7, 10.07, 43.56], [2.43, 1.15, 41.61], [3.7, 10.07, 39.66], [2.43, 1.15, 37.71], [3.7, 10.07, 35.75], [2.43, 1.15, 33.8], [3.7, 10.07, 31.85], [2.43, 1.15, 29.9], [3.7, 7.52, 43.56], [2.43, 8.79, 41.61], [3.7, 7.52, 39.66], [2.43, 8.79, 37.71], [3.7, 7.52, 35.75], [2.43, 8.79, 33.8], [3.7, 7.52, 31.85], [2.43, 8.79, 29.9], [3.7, 4.97, 43.56], [2.43, 6.24, 41.61], [3.7, 4.97, 39.66], [2.43, 6.24, 37.71], [3.7, 4.97, 35.75], [2.43, 6.24, 33.8], [3.7, 4.97, 31.85], [2.43, 6.24, 29.9], [1.15, 2.42, 43.56], [4.97, 3.7, 41.61], [1.15, 2.42, 39.66], [4.97, 3.7, 37.71], [1.15, 2.42, 35.75], [4.97, 3.7, 33.8], [1.15, 2.42, 31.85], [4.97, 3.7, 29.9], [1.15, 10.07, 43.56], [4.97, 1.15, 41.61], [1.15, 10.07, 39.66], [4.97, 1.15, 37.71], [1.15, 10.07, 35.75], [4.97, 1.15, 33.8], [1.15, 10.07, 31.85], [4.97, 1.15, 29.9], [1.15, 7.52, 43.56], [4.97, 8.79, 41.61], [1.15, 7.52, 39.66], [4.97, 8.79, 37.71], [1.15, 7.52, 35.75], [4.97, 8.79, 33.8], [1.15, 7.52, 31.85], [4.97, 8.79, 29.9], [1.15, 4.97, 43.56], [4.97, 6.24, 41.61], [1.15, 4.97, 39.66], [4.97, 6.24, 37.71], [1.15, 4.97, 35.75], [4.97, 6.24, 33.8], [1.15, 4.97, 31.85], [4.97, 6.24, 29.9]], "relaxed_positions_A": [[4.74, 1.58, 6.84], [2.9, 8.61, 6.84], [0.4, 5.96, 7.12], [2.15, 4.23, 7.12], [3.82, 10.19, 8.32], [1.52, 7.64, 8.52], [1.03, 2.56, 8.52], [3.82, 5.1, 8.72], [0.41, 9.31, 9.92], [2.15, 0.88, 9.92], [4.72, 3.49, 10.2], [2.92, 6.7, 10.2], [0.36, 6.69, 12.82], [2.18, 3.5, 12.82], [4.69, 0.87, 13.05], [2.95, 9.32, 13.05], [1.27, 5.09, 14.3], [3.6, 2.55, 14.48], [4.04, 7.64, 14.48], [1.27, 0.0, 14.66], [4.69, 4.22, 15.91], [2.95, 5.97, 15.91], [0.36, 8.6, 16.14], [2.18, 1.59, 16.14], [4.73, 1.59, 18.74], [2.91, 8.6, 18.74], [0.4, 5.97, 18.98], [2.15, 4.22, 18.98], [3.82, 0.0, 20.23], [1.5, 7.64, 20.4], [1.05, 2.55, 20.4], [3.82, 5.09, 20.58], [0.4, 9.32, 21.83], [2.15, 0.87, 21.83], [4.73, 3.5, 22.06], [2.91, 6.69, 22.06], [0.31, 6.68, 24.97], [2.52, 4.0, 24.75], [4.54, 0.81, 24.63], [2.87, 9.18, 24.65], [0.39, 4.43, 25.88], [3.07, 2.14, 26.07], [3.16, 7.01, 25.87], [1.39, 0.35, 25.98], [3.66, 2.54, 28.44], [1.17, 4.9, 28.38], [3.72, 7.45, 28.4], [1.13, 10.06, 28.4], [3.69, 2.42, 43.61], [2.42, 3.69, 41.66], [3.69, 2.42, 39.71], [2.42, 3.69, 37.76], [3.69, 2.42, 35.81], [2.42, 3.69, 33.87], [3.68, 2.43, 31.93], [2.39, 3.72, 29.97], [3.69, 10.06, 43.61], [2.42, 1.15, 41.66], [3.69, 10.06, 39.71], [2.42, 1.15, 37.76], [3.69, 10.06, 35.81], [2.42, 1.15, 33.86], [3.69, 10.07, 31.84], [2.42, 1.18, 29.96], [3.69, 7.52, 43.61], [2.42, 8.79, 41.66], [3.69, 7.52, 39.71], [2.42, 8.79, 37.76], [3.69, 7.52, 35.81], [2.42, 8.79, 33.86], [3.71, 7.51, 31.95], [2.44, 8.76, 29.96], [3.69, 4.97, 43.61], [2.42, 6.24, 41.66], [3.69, 4.97, 39.71], [2.42, 6.24, 37.76], [3.69, 4.97, 35.81], [2.42, 6.24, 33.87], [3.7, 4.97, 31.86], [2.42, 6.21, 29.98], [1.15, 2.42, 43.61], [4.97, 3.69, 41.66], [1.15, 2.42, 39.71], [4.97, 3.69, 37.76], [1.15, 2.42, 35.81], [4.97, 3.69, 33.87], [1.14, 2.42, 31.85], [4.97, 3.73, 29.96], [1.15, 10.06, 43.61], [4.97, 1.15, 41.66], [1.15, 10.06, 39.71], [4.97, 1.15, 37.76], [1.15, 10.06, 35.81], [4.96, 1.15, 33.86], [1.15, 10.06, 31.92], [4.94, 1.18, 29.96], [1.15, 7.52, 43.61], [4.97, 8.79, 41.66], [1.15, 7.52, 39.71], [4.97, 8.79, 37.76], [1.15, 7.52, 35.81], [4.97, 8.79, 33.86], [1.16, 7.51, 31.85], [4.96, 8.76, 29.99], [1.15, 4.97, 43.61], [4.97, 6.24, 41.66], [1.15, 4.97, 39.71], [4.97, 6.24, 37.76], [1.15, 4.97, 35.81], [4.97, 6.24, 33.87], [1.15, 4.96, 31.95], [5.01, 6.2, 29.97]], "largest_force_eV_per_A": 0.095}, "notes_on_the_results": {"warnings": ["The joined cell has rearranged, moving an atom of As in GeAsSe by 2.2 Å, and another search could end elsewhere.", "The crystals have begun to react or mix, and the values include that. These atoms have lost at least half of their shortest bonds to their own crystal, and are bonded to the other: 1 As of GeAsSe (from Ge to Co), 1 As of GeAsSe (from As to Co) and 2 Se of GeAsSe (from Ge to Co)."]}, "run_times": ["structure search with the learned potential PET-MAD and D3 (112 atoms): 231 s on 16 vCPUs (Intel Xeon).", "r²SCAN+rVV10 potentials and edges of a bulk crystal in our DFT code (24 atoms): 32 s on 16 vCPUs (Intel Xeon).", "HSE06 band edges of a bulk crystal in our DFT code (24 atoms): 33 s on 60 vCPUs (Intel Xeon).", "r²SCAN+rVV10 relaxation of a slab in our DFT code, 3 runs (48 to 112 atoms): 51 to 2,191 s each on 16 vCPUs (AMD EPYC).", "r²SCAN+rVV10 single point of a slab in our DFT code (112 atoms): 473 s on 60 vCPUs (AMD EPYC).", "r²SCAN+rVV10 single point of a slab in our DFT code, 2 runs (48 to 64 atoms): 50 to 95 s each on 16 vCPUs (AMD EPYC)."]}